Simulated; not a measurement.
{"property": "segregation of a dopant, solute or vacancy to a planar fault", "host": "BN", "host_structure": "zinc-blende", "fault": "intrinsic stacking fault on (1 1 1)", "guest": "Ca on a site of B, at a charge of −1", "series": ["Guests on sites of B at the intrinsic stacking fault on (1 1 1) in zinc-blende BN"], "definition": "A segregation energy is that of the cell with the guest at a site, less that with it at the reference, 10.7 Å from the fault's middle. A negative one means that the fault binds the guest. The cell has a uniform background of opposite charge, and no free carriers. The record is for this charge alone, which needn't be the stable one. The fault is polar: in r²SCAN an electron's potential energy steps by +0.083 eV across it, as the height rises towards the cation face. So a negative guest lies 0.083 eV higher anywhere above the fault, until free carriers screen the step. Its energies are shifted to count from the crystal on the other side, with the repeated cell's own field taken out. Every method takes r²SCAN's step, so they agree more than they otherwise would.", "method": "r²SCAN, with plane waves and PAW, in a fixed periodic cell of 264 sites, in which the faults lie 23 Å apart and the guest 8.8 Å from its images. The learned potential PET-MAD, which knows no charge, relaxed 24 starts, with the guest or its neighbours pushed off each site. r²SCAN relaxed every atom, from each ideal site, shaken and without symmetry. The plane waves faded out smoothly about a cutoff of 510 eV, with Gaussian smearing of 0.01 eV, and energies are taken to zero width. The k-mesh was 3×3×1, shifted off Γ. The DFT code's search for lower electronic states ran on each final structure, and included magnetic ones. HSE06 and PBEsol repeated the main sites as single points on r²SCAN's structures, at 480 and 480 eV. The structures were scaled by 0.999 for PBEsol, which brings the pure host to that functional's own volume. There is no spin–orbit coupling, and no vibration or temperature. Neighbours are listed out to 1.91 Å, or to 1.22 times the nearest one's distance if that is more.", "known_errors": "No segregation energy has been checked against a measurement. Wider or longer cells moved ten guests' energies by 0.003 eV (3%) on average, and at most by 0.019. A search with about three times the starts, and harder shakes, changed one of 32 cases drawn at random by over 0.01 eV: an interstitial H, by 0.08. None of those guests had a lone pair.", "segregation_energy_on_the_site_nearest_the_fault's_middle_eV": {"r2SCAN": -0.96, "HSE06": -0.955, "PBEsol": -0.902}, "agreement": "The methods agree on the sign. They span 0.058, or 6% of their mean size.", "sites": [{"height_ang": 0.26, "segregation_energy_eV": {"r2SCAN": -0.96, "HSE06": -0.955, "PBEsol": -0.902}, "r2SCAN": {"without_the_guest": {"stacking": "hexagonal", "neighbours_ang": "3 N at 1.566, 1 N at 1.574", "bader_charge_e": 2.26}, "neighbours_ang": "3 N at 1.982, 1 N at 1.987", "move_off_the_site_ang": 0.03, "bader_charge_e": 1.32, "gap_on_a_mesh_that_misses_the_band_edges_eV": 4.11}}, {"height_ang": -1.84, "segregation_energy_eV": {"r2SCAN": -0.125, "HSE06": -0.129, "PBEsol": -0.108}, "r2SCAN": {"without_the_guest": {"stacking": "hexagonal", "neighbours_ang": "3 N at 1.564, 1 N at 1.575", "bader_charge_e": 2.26}, "neighbours_ang": "1 N at 1.950, 3 N at 1.969", "move_off_the_site_ang": 0.06, "bader_charge_e": 1.3, "gap_on_a_mesh_that_misses_the_band_edges_eV": 4.04}}, {"height_ang": 2.36, "segregation_energy_eV": {"r2SCAN": -0.76}, "r2SCAN": {"without_the_guest": {"stacking": "cubic", "neighbours_ang": "4 N at 1.564", "bader_charge_e": 2.27}, "neighbours_ang": "3 N at 1.978, 1 N at 1.988", "move_off_the_site_ang": 0.05, "bader_charge_e": 1.32, "gap_on_a_mesh_that_misses_the_band_edges_eV": 4.08}}, {"height_ang": -3.93, "segregation_energy_eV": {"r2SCAN": 0.051}, "r2SCAN": {"without_the_guest": {"stacking": "cubic", "neighbours_ang": "4 N at 1.563", "bader_charge_e": 2.26}, "neighbours_ang": "1 N at 1.953, 3 N at 1.963", "move_off_the_site_ang": 0.03, "bader_charge_e": 1.3, "gap_on_a_mesh_that_misses_the_band_edges_eV": 4.13}}, {"height_ang": -10.18, "segregation_energy_eV": {"r2SCAN": 0.0}, "r2SCAN": {"without_the_guest": {"stacking": "cubic", "neighbours_ang": "4 N at 1.563", "bader_charge_e": 2.26}, "neighbours_ang": "1 N at 1.953, 3 N at 1.964", "move_off_the_site_ang": 0.04, "bader_charge_e": 1.3, "gap_on_a_mesh_that_misses_the_band_edges_eV": 4.29}}, {"height_ang": 10.7, "role": "the reference", "stands_at_eV": 0.082, "r2SCAN": {"without_the_guest": {"stacking": "cubic", "neighbours_ang": "4 N at 1.563", "bader_charge_e": 2.26}, "neighbours_ang": "1 N at 1.953, 3 N at 1.964", "move_off_the_site_ang": 0.04, "bader_charge_e": 1.3, "gap_on_a_mesh_that_misses_the_band_edges_eV": 4.28}}], "clean_fault_r2SCAN": {"energy_mJ_per_m2": 208, "expansion_along_the_normal_ang": 0.037, "volume_for_each_site_ang3": 5.89}, "perfect_crystal_r2SCAN": {"space_group": "F-43m (216)", "unstrained_cell_to_which_the_indices_refer": {"a_ang": 3.61, "b_ang": 3.61, "c_ang": 3.61, "alpha": 90.0, "beta": 90.0, "gamma": 90.0}, "bulk_modulus_at_fixed_shape_and_sites_GPa": 391, "unstrained_gap_eV": 5.0}, "structures_r2SCAN": {"about": "The atoms are those nearest the guest, in Å from it, with z along the fault's normal.", "cell_ang": [[7.657, -4.421, 0.0], [0.0, 8.842, 0.0], [0.0, 0.0, 22.962]], "at_a_height_of_0.26_ang": ["Ca 0.000 0.000 0.000", "N 0.000 1.870 -0.659", "N 1.619 -0.936 -0.658", "N -1.619 -0.935 -0.658", "N 0.000 -0.001 1.987", "N 0.000 -0.001 -2.560", "B 1.262 2.292 -0.013", "B 2.617 -0.053 -0.013", "B -1.263 2.292 -0.013", "B -1.354 -2.240 -0.013", "B 1.354 -2.240 -0.013", "B -2.617 -0.053 -0.013", "B -1.362 -0.787 -2.100", "B 0.000 1.572 -2.100", "B 1.361 -0.787 -2.100", "B 0.000 1.468 2.210", "B -1.272 -0.735 2.210", "B 1.272 -0.735 2.210"], "at_the_reference": ["Ca 0.000 0.000 0.000", "N 0.000 0.000 1.953", "N 1.583 0.914 -0.719", "N 0.000 -1.828 -0.719", "N -1.583 0.914 -0.719", "B -1.272 -0.734 2.137", "B 1.272 -0.734 2.137", "B 0.000 1.469 2.137", "B 1.346 2.234 -0.092", "B 2.608 0.049 -0.092", "B -1.261 -2.283 -0.092", "B 1.261 -2.283 -0.092", "B -2.608 0.049 -0.092", "B -1.346 2.234 -0.092", "B 1.341 0.774 -2.170", "B 0.000 -1.548 -2.170", "B -1.341 0.774 -2.170"]}, "run_times": ["r²SCAN relaxation of the perfect crystal, in the DFT code (2 atoms): 6 s on 8 vCPUs (AMD EPYC).", "r²SCAN relaxation of a fault, with single points of it and of the perfect crystal, in the DFT code, 2 runs (22 to 46 atoms): 34 to 106 s each on 16 vCPUs (AMD EPYC).", "a search of a guest's sites and forms on the learned potential PET-MAD (264 atoms): 317 s on 16 vCPUs (Intel Xeon).", "r²SCAN runs of the wide cell without a guest, in the DFT code, 2 runs (264 atoms): 19 to 66 s each on 16 vCPUs (AMD EPYC, Intel Xeon).", "r²SCAN relaxation and single point of a guest at one site, in the DFT code, 6 runs (264 atoms): 223 to 1,322 s each on 16 vCPUs (AMD EPYC, Intel Xeon).", "HSE06 single points on r²SCAN's structures, in the DFT code (264 atoms): 56 s on one H100.", "PBEsol search for the perfect crystal's volume, in the DFT code (2 atoms): 4 s on 8 vCPUs (AMD EPYC).", "PBEsol single points on r²SCAN's structures, in the DFT code, 3 runs (264 atoms): 88 to 178 s each on 16 vCPUs (AMD EPYC, AMD EPYC 9755, Intel Xeon 6975P-C)."]}